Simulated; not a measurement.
{"formula": "Fr3AgF6", "space_group": "C2/m", "property": "magnetic ground state among collinear orders", "method": {"name": "r²SCAN", "program": "dft", "known_error": "On insulators without a U in our tests, it told rightly whether a magnet has a net moment or is an antiferromagnet in 124 of 135, missed measured ordered moments by 0.4 μB on average, and gave an order to 9 of 22 that really have none."}, "notes": ["The moments are spins alone, and a site's is that within a sphere whose radius is about 0.4 of its atom's shortest bond.", "A label such as F1 counts that element's sites, in the structure's order.", "The values with spin–orbit coupling rest on a further run, with no atom moved and the spins started along c. All the others leave it out.", "Nearly all the compounds of Fr from which the hull is built are copies of like elements' compounds, so a missing competing phase is likelier than usual."], "caution": "Some of these results are doubtful; see the notes after them.", "structure": {"cell": {"a": 11.746, "b": 6.731, "c": 7.115, "beta": 123.66}, "sites": [["Fr", "2a", 0, 0, 0], ["Fr", "4i", 0.241, 0, 0.7347], ["Ag", "2d", 0, 0.5, 0.5], ["F", "4i", 0.2963, 0, 0.2248], ["F", "8j", 0.0446, 0.2812, 0.3426]], "relaxed_in": "r²SCAN", "starting_structure": "a guess, made by putting other elements into another crystal's structure, with its cell estimated from like compounds, by learned potentials and a fit to DFT's volumes"}, "values": {"magnetic_order": "antiferromagnetic", "kind_of_order_is_decided_in_this_method": true, "net_moment_μB_per_formula_unit": 0.0, "site_moments_μB": {"Ag": [0.95, -0.95], "F1": [0.17, -0.17], "F2": [0.16, -0.16]}, "with_spin_orbit": {"sizes_of_spin_moments_μB": {"Ag": 0.94, "F": 0.16}}, "without_it_on_the_same_k_points": {"sizes_of_spin_moments_μB": {"Ag": 0.95, "F": 0.16}}, "list_of_orders": [{"order": "the ground state's order (spins opposed in none of the Ag–Ag pairs at 6.73 Å, all at 6.77 Å, none at 7.09 Å and all at 7.12 Å)", "energy_meV_per_magnetic_atom": -7.2}, {"order": "spins opposed in none of the Ag–Ag pairs at 6.73 Å, none at 6.77 Å, all at 7.09 Å and all at 7.12 Å", "energy_meV_per_magnetic_atom": -7.1}, {"order": "spins opposed in none of the Ag–Ag pairs at 6.73 Å, half at 6.77 Å, half at 7.09 Å and none at 7.12 Å", "energy_meV_per_magnetic_atom": -3.7}, {"order": "spins opposed in all of the Ag–Ag pairs at 6.73 Å, half at 6.77 Å, half at 7.09 Å and none at 7.12 Å", "energy_meV_per_magnetic_atom": -3.5}, {"order": "parallel spins", "energy_meV_per_magnetic_atom": 0}]}, "ground_state": {"method": "r²SCAN", "program": "dft", "energy_above_hull_meV_per_atom": 0}, "notes_on_the_results": {"notes": ["By their coarse meshes of k-points, the list's energies can be several meV off.", "The crystal's relaxation began in space group P2_1/c with 20 atoms in the primitive cell, and ended within 0.03 Å of the higher symmetry of space group C2/m.", "Spins are parallel out to 6.73 Å, and opposed in all of the Ag–Ag pairs at 6.77 Å and in none at 7.08 Å. With its spins parallel, the net moment is 2.00 μB per formula unit, which counts the spin outside the spheres too.", "This is the lowest state found from nine collinear starts. The list's distances and energies, per Ag, are from rougher runs with fewer k-points, on the structure relaxed from parallel spins. With the two compared states relaxed and with the full k-points, this state lies 5.0 meV per Ag below parallel spins. The list leaves out further states, from −3.5 up.", "Without a U, the gap in r²SCAN of a compound with moments on an open d shell can be several times too narrow."]}}